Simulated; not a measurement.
{"material": "Pnma BiCuS₂(001) on P6₃mc ZnS(10-10) [4H polytype]", "family": "junctions of semiconductors and insulators", "design": {"substrate": "ZnS P6_3mc", "film": "BiCuS2", "fit": 1}, "method": "One abrupt interface between two stoichiometric slabs in vacuum, at 0 K, with the film strained to the substrate. Indices are on the axes of each space group's standard setting. Each crystal was relaxed beforehand in r²SCAN+rVV10 in VASP. The learned potential PET-MAD ranked its faces and endings, and with D3 chose the arrangement, and but for magnetic metals and some other magnets set the film's thinning and inner displacements and each slab's far face, which DFT holds as they are. r²SCAN+rVV10 in our DFT code (PAW, 480 eV, dipole correction) relaxed up to 6 Å on each side of the interface, and the same atoms of each slab alone, for up to three pairs of endings. The values are those of the pair with the highest work of separation less the cost of its two cuts, which is the potential's less what the bare slabs gain in DFT. Band edges are those of the unstrained bulk crystals in HSE06, plus any spin–orbit shift, lined up by the atoms' potentials in each slab's middle, and followed to the interface along any field there. The spin–orbit shifts of BiCuS₂ are HSE06's own, on that build. They're how far the whole zone's edges move, against the mean potential, when the coupling is turned on. The spin–orbit shifts of ZnS are from r²SCAN in VASP.", "check_against_measurements": {"summary": "The valence offsets were compared with published measurements on 103 pairs, whatever face was measured, and the conduction offsets on 40, many of them derived from measured gaps. They were 0.91 and 0.93 eV off (root mean square). Half of the valence offsets were within 0.38 eV, but 19 missed by over 1 eV, and the worst by 3.9 eV. Sorted afterwards, those with a face that is said to be made neutral by a partly filled plane, or with a warning of a field, did no better than predicting no change, and those with a gap of over 6 eV were about 1.2 eV off. The work and the dipole are unchecked. About a fifth of the library was added after this comparison: most of its magnets, ordered alloys and semimetals, every crystal of over 24 atoms, and those with Pr, Nd or a noble gas.", "properties": {"valence offset": {"bar": "missed, with a mean error in a change of 0.92 eV, against a bar of 0.35 and 1.76 for predicting no change", "least_change_taken_as_resolved": "0.95 eV"}, "conduction offset": {"bar": "missed, with a mean error in a change of 0.70 eV, against a bar of 0.35 and 1.42 for predicting no change", "least_change_taken_as_resolved": "0.95 eV"}}}, "warnings": ["Nothing tests how far the two crystals would react in time, or whether this interface could be grown. Other faces, endings or oxygen contents can give very different values."], "caution": "Some of these results are doubtful; see the notes after them.", "substrate": {"formula": "ZnS", "space_group": "P6_3mc", "lattice_lengths_A": [3.796, 3.796, 12.425], "face": "(10-10)", "cells_in_the_ending": 1, "outer_planes_before_relaxing": "ZnS, Zn₂S₂ at 1.1 Å, ZnS at 2.2 Å", "on_the_relaxed_bare_face": "each element's outermost atom lies at a depth of 0.0 Å for S and 0.7 Å for Zn", "hse06_gap_eV": 3.44, "r2scan_rvv10_gap_without_spin_orbit_coupling_eV": 2.73, "spin_orbit_coupling_included": true, "bare_ionisation_energy_eV": 6.83, "bare_electron_affinity_eV": 3.39}, "film": {"formula": "BiCuS2", "space_group": "Pnma", "lattice_lengths_A": [6.179, 3.892, 14.384], "face": "(001)", "cells_in_the_ending": 1, "outer_planes_before_relaxing": "CuS, S at 1.2 Å, Bi at 1.7 Å", "on_the_relaxed_bare_face": "each element's outermost atom lies at a depth of 0.0 Å for S, 0.7 Å for Cu and 1.7 Å for Bi", "note": "The lattice lengths are the unstrained crystal's, and the bare levels the strained film's.", "hse06_gap_eV": 1.08, "r2scan_rvv10_gap_without_spin_orbit_coupling_eV": 0.73, "spin_orbit_coupling_included": true, "bare_ionisation_energy_eV": 5.97, "bare_electron_affinity_eV": 4.89}, "fit": "2 cells of BiCuS₂(001) on 1 of ZnS(10-10), with [010] along [1-210], in 47.2 Å² and 112 atoms; the film is strained by +0.5% and −2.5% in the plane and +1.5% along its normal", "values": {"valence_offset_eV": 0.6, "conduction_offset_eV": -1.76, "work_of_separation_J_per_m2": 0.6, "shortest_distance_across_A": 2.29, "interface_dipole_eV": -0.26, "alignment": "straddling (type I), with the lower conduction edge in BiCuS₂ and the higher valence edge in BiCuS₂"}, "standard_errors": {}, "definitions": {"valence_offset_eV": "The film's valence edge less the substrate's.", "conduction_offset_eV": "The film's conduction edge less the substrate's.", "work_of_separation_J_per_m2": "The energy to part the interface into two relaxed slabs, with the film still strained.", "shortest_distance_across_A": "The shortest distance between an atom of the substrate and one of the film.", "interface_dipole_eV": "How far joining raises the film's levels against the substrate's, from where a common vacuum level puts them."}, "search": ["the learned potential PET-MAD, with D3's dispersion, relaxed 32 placings, and has a work of separation of 0.62 J/m² for this one", "ZnS ends, before relaxing and in one cell of its face, in ZnS, Zn₂S₂ at 1.1 Å, ZnS at 2.2 Å", "BiCuS₂ ends, before relaxing and in one cell of its face, in CuS, S at 1.2 Å, Bi at 1.7 Å", "this ZnS is the 4H polytype, with four planes of anions to a repeat"], "other_endings": [], "bonding": "shortest distance across 2.29 Å (Cu–S, the film's atom first); contacts within 1.17 times their covalent radii and 0.7 Å of both atoms' shortest: Cu–S 2.1 per nm² at 2.29 Å, S–Zn 2.1 per nm² at 2.38 Å", "structure": {"cell_A": [[3.796, 0.0, 0.0], [0.0, 12.425, 0.0], [0.0, 0.0, 61.44]], "symbols": "Zn S Zn Zn S S Zn S Zn S Zn Zn S S Zn S Zn S Zn Zn S S Zn S Zn S Zn Zn S S Zn S Zn S Zn Zn S S Zn S Zn S Zn Zn S S Zn S S Cu S Bi Bi S Cu S S Cu S Bi Bi S Cu S S Cu S Bi Bi S Cu S S Cu S Bi Bi S Cu S S Cu S Bi Bi S Cu S S Cu S Bi Bi S Cu S S Cu S Bi Bi S Cu S S Cu S Bi Bi S Cu S", "substrate_atoms": 48, "positions_from_the_learned_potential_A": [[3.8, 2.66, 7.33], [3.79, 0.62, 6.65], [1.89, 12.23, 7.71], [1.89, 6.01, 8.46], [1.9, 9.95, 7.78], [1.9, 3.84, 7.88], [3.79, 9.54, 8.93], [3.79, 7.03, 9.04], [1.9, 2.98, 10.16], [1.9, 0.69, 10.03], [3.79, 12.41, 11.18], [0.0, 6.2, 11.25], [3.8, 10.08, 11.21], [3.8, 3.87, 11.17], [1.9, 9.32, 12.29], [1.9, 6.99, 12.29], [0.0, 3.11, 13.38], [0.0, 0.78, 13.38], [1.9, 12.42, 14.48], [1.9, 6.21, 14.48], [1.9, 10.1, 14.48], [1.9, 3.89, 14.48], [3.8, 9.32, 15.57], [3.8, 6.99, 15.57], [1.9, 3.11, 16.67], [1.9, 0.78, 16.67], [0.0, 12.42, 17.77], [0.0, 6.21, 17.77], [0.0, 10.1, 17.77], [0.0, 3.89, 17.77], [1.9, 9.32, 18.86], [1.9, 6.99, 18.86], [0.0, 3.11, 19.96], [0.0, 0.78, 19.96], [1.9, 12.41, 21.02], [1.9, 6.18, 21.05], [1.9, 10.09, 21.07], [1.9, 3.86, 21.04], [0.0, 9.23, 22.12], [0.0, 6.93, 22.15], [1.9, 3.3, 23.32], [1.9, 0.82, 23.24], [0.0, 12.23, 23.86], [0.0, 6.06, 24.37], [0.0, 10.05, 24.34], [3.79, 3.79, 24.44], [1.9, 9.13, 25.33], [1.9, 6.9, 25.42], [1.89, 0.67, 54.79], [1.89, 8.97, 54.08], [3.79, 9.99, 53.54], [3.79, 0.1, 53.05], [1.88, 9.21, 51.03], [1.88, 11.74, 50.58], [3.78, 0.02, 49.48], [3.78, 8.51, 49.33], [3.78, 11.61, 47.35], [3.79, 9.33, 47.2], [1.89, 8.59, 46.11], [1.88, 12.26, 45.61], [3.78, 9.41, 43.77], [3.79, 0.65, 43.27], [1.89, 12.34, 42.18], [1.89, 10.06, 42.03], [1.89, 0.74, 40.06], [1.88, 9.23, 39.91], [3.78, 9.98, 38.82], [3.79, 0.09, 38.32], [1.89, 9.16, 36.48], [1.88, 11.7, 35.97], [3.78, 0.02, 34.88], [3.78, 8.51, 34.74], [3.78, 11.61, 32.76], [3.79, 9.33, 32.61], [1.89, 8.57, 31.53], [1.88, 12.34, 31.06], [3.79, 9.33, 29.29], [3.79, 0.75, 28.51], [1.89, 12.2, 28.0], [1.89, 10.04, 27.51], [1.89, 6.88, 54.79], [1.89, 2.76, 54.08], [3.79, 3.78, 53.54], [3.79, 6.31, 53.05], [1.88, 3.0, 51.03], [1.88, 5.52, 50.58], [3.78, 6.23, 49.48], [3.78, 2.29, 49.33], [3.78, 5.4, 47.35], [3.79, 3.12, 47.2], [1.89, 2.38, 46.11], [1.88, 6.05, 45.61], [3.78, 3.19, 43.77], [3.79, 6.87, 43.27], [1.89, 6.13, 42.18], [1.89, 3.85, 42.03], [1.89, 6.96, 40.06], [1.88, 3.02, 39.91], [3.78, 3.76, 38.82], [3.79, 6.3, 38.32], [1.89, 2.95, 36.48], [1.88, 5.49, 35.97], [3.78, 6.23, 34.88], [3.78, 2.29, 34.74], [3.78, 5.4, 32.76], [3.79, 3.12, 32.61], [1.89, 2.41, 31.54], [1.88, 6.01, 31.0], [3.79, 3.29, 29.06], [3.79, 6.84, 28.7], [1.89, 6.1, 27.56], [1.89, 3.83, 27.37]], "relaxed_positions_A": [[3.8, 2.66, 7.33], [3.79, 0.62, 6.65], [1.89, 12.23, 7.71], [1.89, 6.01, 8.46], [1.9, 9.95, 7.78], [1.9, 3.84, 7.88], [3.79, 9.54, 8.93], [3.79, 7.03, 9.04], [1.9, 2.98, 10.16], [1.9, 0.69, 10.03], [3.79, 12.41, 11.18], [0.0, 6.2, 11.25], [3.8, 10.08, 11.21], [3.8, 3.87, 11.17], [1.9, 9.32, 12.29], [1.9, 6.99, 12.29], [0.0, 3.11, 13.38], [0.0, 0.78, 13.38], [1.9, 12.42, 14.48], [1.9, 6.21, 14.48], [1.9, 10.1, 14.48], [1.9, 3.89, 14.48], [3.8, 9.32, 15.57], [3.8, 6.99, 15.57], [1.9, 3.11, 16.67], [1.9, 0.78, 16.67], [0.0, 12.42, 17.77], [0.0, 6.21, 17.77], [0.0, 10.1, 17.77], [0.0, 3.89, 17.77], [1.9, 9.32, 18.86], [1.9, 6.99, 18.86], [0.0, 3.11, 19.96], [0.0, 0.78, 19.96], [1.9, 12.42, 21.02], [1.9, 6.18, 21.05], [1.9, 10.09, 21.07], [1.9, 3.86, 21.04], [-0.0, 9.22, 22.11], [-0.0, 6.93, 22.16], [1.9, 3.29, 23.31], [1.9, 0.82, 23.25], [-0.0, 12.23, 23.87], [-0.0, 6.05, 24.37], [-0.0, 10.04, 24.34], [3.79, 3.78, 24.44], [1.9, 9.13, 25.34], [1.9, 6.89, 25.43], [1.89, 0.66, 54.8], [1.89, 8.96, 54.09], [3.79, 9.98, 53.56], [3.79, 0.09, 53.07], [1.89, 9.2, 51.05], [1.89, 11.73, 50.59], [3.79, 0.01, 49.49], [3.79, 8.5, 49.35], [3.78, 11.6, 47.37], [3.79, 9.33, 47.22], [1.89, 8.58, 46.13], [1.89, 12.26, 45.62], [3.79, 9.4, 43.79], [3.79, 0.65, 43.29], [1.89, 12.33, 42.2], [1.89, 10.05, 42.05], [1.89, 0.74, 40.07], [1.89, 9.22, 39.92], [3.79, 9.97, 38.83], [3.79, 0.08, 38.33], [1.89, 9.15, 36.49], [1.89, 11.69, 35.99], [3.79, 0.01, 34.9], [3.79, 8.5, 34.75], [3.78, 11.6, 32.77], [3.79, 9.33, 32.62], [1.89, 8.57, 31.53], [1.89, 12.33, 31.07], [3.79, 9.32, 29.28], [3.79, 0.75, 28.53], [1.89, 12.23, 27.98], [1.89, 10.07, 27.52], [1.89, 6.87, 54.8], [1.89, 2.75, 54.09], [3.79, 3.77, 53.56], [3.79, 6.3, 53.07], [1.89, 2.99, 51.05], [1.89, 5.52, 50.59], [3.79, 6.22, 49.49], [3.79, 2.29, 49.35], [3.78, 5.39, 47.37], [3.79, 3.12, 47.22], [1.89, 2.37, 46.13], [1.89, 6.04, 45.62], [3.79, 3.19, 43.79], [3.79, 6.86, 43.29], [1.89, 6.12, 42.2], [1.89, 3.84, 42.05], [1.89, 6.95, 40.07], [1.89, 3.01, 39.92], [3.79, 3.76, 38.83], [3.79, 6.3, 38.33], [1.89, 2.94, 36.49], [1.89, 5.48, 35.99], [3.79, 6.22, 34.9], [3.79, 2.29, 34.75], [3.78, 5.39, 32.77], [3.79, 3.12, 32.62], [1.89, 2.4, 31.54], [1.89, 6.02, 31.02], [3.79, 3.29, 29.05], [3.79, 6.83, 28.71], [1.89, 6.08, 27.57], [1.89, 3.82, 27.35]], "largest_force_eV_per_A": 0.017}, "notes_on_the_results": {"warnings": ["The comparison with measurements had no search of the whole zone, and took every spin–orbit shift from r²SCAN, so it doesn't test how the edges of BiCuS₂ are found here."]}, "run_times": ["structure search with the learned potential PET-MAD and D3 (112 atoms): 127 s on 16 vCPUs (Intel Xeon).", "r²SCAN+rVV10 potentials and edges of a bulk crystal in our DFT code, 2 runs (8 to 16 atoms): 7 to 9 s each on 16 vCPUs (AMD EPYC).", "HSE06 band edges of a bulk crystal in our DFT code (8 atoms): 20 s on 16 vCPUs (Intel Xeon).", "HSE06 band edges of a bulk crystal in our DFT code (16 atoms): 8 s on 60 vCPUs (AMD EPYC).", "r²SCAN+rVV10 relaxation of a slab in our DFT code, 3 runs (48 to 112 atoms): 33 to 128 s each on 16 vCPUs (AMD EPYC).", "r²SCAN+rVV10 single point of a slab in our DFT code, 3 runs (48 to 112 atoms): 22 to 125 s each on 16 vCPUs (AMD EPYC).", "HSE06 band edges of ZnS, at listed points and over the zone, in our DFT code (8 atoms): 13 s on 16 vCPUs (AMD EPYC).", "HSE06 band edges of BiCuS₂, at listed points and over the zone, in our DFT code (16 atoms): 25 s on 16 vCPUs (AMD EPYC).", "HSE06 band edges of BiCuS₂ over the zone, without and with spin–orbit coupling, each started from r²SCAN, in our DFT code (16 atoms): 782 s on 16 vCPUs (Intel Xeon)."]}